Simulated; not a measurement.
{"series": "Thermal ALD on Rh(111) with B2H6", "what_changes": "the metal's precursor", "about": "These values are gathered from the members' own records, and the series may have further members that aren't given here. A pair of members is compared in the methods that have both. The methods disagree on it if two put it in opposite orders, each by more than any stated margin, and it's otherwise too close to tell if one is within that margin. Signs are counted likewise. A percentage is null where the mean size is within the margin. Agreement between methods doesn't show that they're right.", "quantities": [{"quantity": "the lowest temperature at which the film grows, limited or not, in K", "methods_and_checks": ["Our own mean-field simulations of thermal ALD on one face of the film, every 25 °C from 50 to 650 °C, with rate constants from plane-wave DFT: rev-vdW-DF2's structures and vibrations, and each functional's single points. The model has only the film's own surface and buries free carbon only where a quantity says so, so it can miss the decomposition that ends a real window. It assumes that by-products never return, so that an uphill cycle can run, that a dose of Si or B limits itself, and that just one layer of a compound film can react in a cycle, and mixes freely. It also assumes that H and a co-reactant's own species don't crowd the precursor's, though in DFT's layers they do. Many windows rest on that, so a note gives rev-vdW-DF2's value with shared crowding where it differs. Each cycle has its own list of steps, whose choice can change a carbon-bearing precursor's growth hundreds of times, and decide whether there is any. A full layer can jam, since a step's products need their whole size in it, which can give a false lack of growth. Growth can be very sensitive to those sizes: making one residue 7% smaller cut one cycle's a hundredfold, and giving fragments that differ only in H their own sizes, in place of one, moved some onsets by over 200 K, in several functionals alike. Growth counts as the film's where it's near its composition, the precursor doesn't go on depositing with its residues, and no one foreign solid stays favoured, with over one atom a nm² of its foreign elements on the face, through all the doses (in unlimited growth, the precursor's) of the last cycle, or of most of the last ones where they swing. One usually is after some dose, so a real film may be impure. Growth doesn't count as self-limited where a longer dose of the precursor, or of a co-reactant with Al or Zn, was found to raise the deposit steeply, to several layers. All four functionals put every checked deposition from a halide, a carbonyl or RuO4 too far uphill, by about half of its enthalpy's mean size, so a lack of growth, or etching, may be false even where they agree. This model missed our pass mark against published processes (70% of each outcome right, and temperatures within 50 K, better than guessing their median and 75% in order). So did an earlier version, whose cases guided its changes. It ran at its own doses, on flat faces, and is fitted to no case, but wasn't built blind to any. Growth counted, self-limited or not, at any temperature that the paper tried, unless one foreign solid stayed favoured. The figures are rev-vdW-DF2's. Its new cases are too few for a pass. Of 6 processes that grew the metal, it grew it in 3, but all of those are just old cases with one more dose. In 6 that grew an oxide or a nitride, it grew no metal, but nothing else either. For 7 precursors, its temperatures of decomposition were a mean 219 K from the published ones (42% of the absolute temperature; +162 K with its sign), or 120 K (23%; +40 K) if their carbon can become graphite, against 85 K for guessing their median. Many of the published ones are only upper bounds, and one is disputed. On the old cases, which are no test of the changes, it grew the metal in 19 of the 24 that did (RPBE in 4, and rev-vdW-DF2 in 2 if every adsorbate crowds every other), and wrongly in 3 of the 11 that didn't. It was off by 78 K (16%; +58 K) in 18 lowest reported temperatures of growth, against 47 K for guessing, and by 267 K (50%; +255 K) in 8 of decomposition, or 126 K (24%; +37 K) with graphite, against 86 K. Temperatures outside 50 to 650 °C count as those ends, and without graphite 9 of the 15 precursors didn't decompose below 650 °C. Most of the processes that grew the metal burn the ligands of Ru, Rh or Ir, and none confirms the model's growth from a chloride, or of a silicide or an aluminide. The model also missed our pass mark on published processes for Co, Cu, Ni, Pt, W and four nitrides, with no silicide or aluminide among them. They were listed beforehand, but the model was then changed after runs on closely related cycles, and a few weren't calculated. In rev-vdW-DF2 it grew the metal in 13 of 15 that did (7 if every adsorbate crowds every other, and 4 in RPBE), though two of those were only a Cu precursor's own decomposition. The count stayed at 13 until more of nitrogen's steps were added, which made it 14, but that came after these results had been seen, so the gain is no test. It grew the metal in just 2 of 12 more that had been set aside as poorer tests. It grew a conducting nitride in 2 of 10 that did, and only from 450 °C. Of 28 that gave an oxide, another nitride or nothing, it wrongly grew the conductor in 11 (4 with that crowding), and nothing in 14. With O₂ or O₃ as the only co-reactant, all 12 processes of Co, Cu, Ni and W really gave oxides, but it gave the metal in 7. It was off by a mean 122 K (23% of the absolute temperature; +89 K with its sign) in 11 lowest reported temperatures of growth, most of all on the nitrides, against 79 K for guessing their median. In 11 temperatures of decomposition, many only bounds and none on Cu or Ni, it was off by 264 K (51%; +264 K), or 135 K (26%; +84 K) with graphite, against 66 K. Those figures count as 650 °C the 2 that didn't grow below that, and the 7 that didn't decompose (1 with graphite)."], "members": [{"member": "Rh(C2H4)2(acac)", "note": "None up to 923 K in rev-vdW-DF2, r²SCAN+rVV10, optB88-vdW and RPBE. The precursor's carbon has no sink in the model's main runs, so any that stays shuts the face, and limits the growth by assumption. A lack of deposition by the precursor alone, or a window's upper end, is therefore no sign that it's stable. In the other limit, if its carbon can also become graphite with no barrier, which may be too easy, the precursor alone first goes on depositing at 150 °C in rev-vdW-DF2. Near or below the simulated amounts of B* and CHC*, DFT's layers rebuild the face or react, so their saturation is unsure, and a real face may go on reacting."}, {"member": "Rh(Me-amd)(CO)2", "note": "None up to 923 K in rev-vdW-DF2, r²SCAN+rVV10, optB88-vdW and RPBE. The cycles already deposit from 548 K in rev-vdW-DF2 (solid B), 573 K in r²SCAN+rVV10 (solid B), 523 K in optB88-vdW (solid B) and 348 K in RPBE (solid B6O), and only the favouring of that solid keeps this from counting. How much of it would form wasn't calculated. The precursor's carbon has no sink in the model's main runs, so any that stays shuts the face, and limits the growth by assumption. A lack of deposition by the precursor alone, or a window's upper end, is therefore no sign that it's stable. In the other limit, if its carbon can also become graphite with no barrier, which may be too easy, the precursor alone first goes on depositing at 275 °C in rev-vdW-DF2. Growth counts as self-limited at 150 to 375 °C in RPBE, though it's unlimited at a lower temperature. Only thresholds tell the two apart, so it may still rise in step with the dose. Near or below the simulated amounts of B*, DFT's layers rebuild the face or react, so their saturation is unsure, and a real face may go on reacting."}, {"member": "Rh(acac)(CO)2", "note": "None up to 923 K in rev-vdW-DF2, r²SCAN+rVV10, optB88-vdW and RPBE. The cycles already deposit from 523 K in rev-vdW-DF2 (solid B), 548 K in r²SCAN+rVV10 (solid B) and 473 K in optB88-vdW (solid B), and only the favouring of that solid keeps this from counting. How much of it would form wasn't calculated. The precursor's carbon has no sink in the model's main runs, so any that stays shuts the face, and limits the growth by assumption. A lack of deposition by the precursor alone, or a window's upper end, is therefore no sign that it's stable. In the other limit, if its carbon can also become graphite with no barrier, which may be too easy, the precursor alone first goes on depositing at 150 °C in rev-vdW-DF2. Near or below the simulated amounts of B* and CHC*, DFT's layers rebuild the face or react, so their saturation is unsure, and a real face may go on reacting."}, {"member": "Rh(acac)(cod)", "note": "None up to 923 K in rev-vdW-DF2, r²SCAN+rVV10, optB88-vdW and RPBE. The precursor's carbon has no sink in the model's main runs, so any that stays shuts the face, and limits the growth by assumption. A lack of deposition by the precursor alone, or a window's upper end, is therefore no sign that it's stable. In the other limit, if its carbon can also become graphite with no barrier, which may be too easy, the precursor alone first goes on depositing at 375 °C in rev-vdW-DF2. Near or below the simulated amounts of B*, DFT's layers rebuild the face or react, so their saturation is unsure, and a real face may go on reacting."}, {"member": "Rh(acac)3", "note": "None up to 923 K in rev-vdW-DF2, r²SCAN+rVV10, optB88-vdW and RPBE. The precursor's carbon has no sink in the model's main runs, so any that stays shuts the face, and limits the growth by assumption. A lack of deposition by the precursor alone, or a window's upper end, is therefore no sign that it's stable. Near or below the simulated amounts of B*, DFT's layers rebuild the face or react, so their saturation is unsure, and a real face may go on reacting."}, {"member": "Rh(hfac)(CO)2", "note": "None up to 923 K in rev-vdW-DF2, r²SCAN+rVV10, optB88-vdW and RPBE. The precursor's carbon has no sink in the model's main runs, so any that stays shuts the face, and limits the growth by assumption. A lack of deposition by the precursor alone, or a window's upper end, is therefore no sign that it's stable. In the other limit, if its carbon can also become graphite with no barrier, which may be too easy, the precursor alone still stops up to 650 °C in rev-vdW-DF2. Other residues, or fragments that don't reach bare C, can still shut the face, so that is no sign of stability either. Near or below the simulated amounts of B*, DFT's layers rebuild the face or react, so their saturation is unsure, and a real face may go on reacting."}, {"member": "RhCl3", "note": "Perhaps lower in RPBE. With shared crowding, 573 K. The cycles already deposit from 373 K in rev-vdW-DF2 (solid Rh5B4) and 398 K in r²SCAN+rVV10 (solid Rh5B4), and only the favouring of that solid keeps this from counting. How much of it would form wasn't calculated. The model keeps such atoms on top, for another dose to remove, so a real film may be less pure, or that solid. In rev-vdW-DF2, if it is as volatile as RhI3, RhCl3's dose is over 10,000 times its vapour pressure at 50 to 575 °C, so it would probably just condense there. The model doesn't let it, so any growth there may be false. Such swings need the model's uniform layer, and may not be real. Near or below the simulated amounts of B*, DFT's layers rebuild the face or react, so their saturation is unsure, and a real face may go on reacting.", "rev-vdW-DF2": 398.0, "r²SCAN+rVV10": 498.0, "optB88-vdW": 373.0, "RPBE": 323.0}, {"member": "RhF6", "note": "With shared crowding, 523 K. The cycles already deposit from 323 K in rev-vdW-DF2 (solid RhB), 398 K in r²SCAN+rVV10 (solid RhB) and 323 K in optB88-vdW (solid RhB), and only the favouring of that solid keeps this from counting. How much of it would form wasn't calculated. At 275 °C rev-vdW-DF2 favours solid RhF3 after RhF6, by 0.70 eV an atom; and B after B2H6, by 2.60 eV an atom. The model keeps such atoms on top, for another dose to remove, so a real film may be less pure, or that solid. That rate is an upper bound, and the pressure can be several powers of ten off, so any etching, onset or end of growth there is unsure. At 150 °C in optB88-vdW the cycles don't settle, but swing, and their mean is given. Such swings need the model's uniform layer, and may not be real. Near or below the simulated amounts of B* and F*, DFT's layers rebuild the face or react, so their saturation is unsure, and a real face may go on reacting.", "rev-vdW-DF2": 423.0, "r²SCAN+rVV10": 498.0, "optB88-vdW": 473.0, "RPBE": 448.0}, {"member": "[RhCl(CO)2]2", "note": "With shared crowding, 473 K. The cycles already deposit from 373 K in rev-vdW-DF2 (solid RhB), 423 K in r²SCAN+rVV10 (solid RhB), 373 K in optB88-vdW (solid Rh5B4) and 323 K in RPBE (solid Rh5B4), and only the favouring of that solid keeps this from counting. How much of it would form wasn't calculated. At 150 °C rev-vdW-DF2 favours solid B after B2H6, by 1.11 eV an atom. The model keeps such atoms on top, for another dose to remove, so a real film may be less pure, or that solid. The precursor's carbon has no sink in the model's main runs, so any that stays shuts the face, and limits the growth by assumption. A lack of deposition by the precursor alone, or a window's upper end, is therefore no sign that it's stable. In the other limit, if its carbon can also become graphite with no barrier, which may be too easy, the precursor alone first goes on depositing at 250 °C in rev-vdW-DF2. RhCl3 (which is assumed to be as volatile as RhI3) leaves as fast as its vapour pressure in the model allows at 475 to 650 °C in rev-vdW-DF2; 550 to 650 °C in r²SCAN+rVV10; 525 to 650 °C in optB88-vdW. That rate is an upper bound, and the pressure can be several powers of ten off, so any etching, onset or end of growth there is unsure. It may be saturated, since one layer of Si or B can reduce about 70. Near or below the simulated amounts of B*, DFT's layers rebuild the face or react, so their saturation is unsure, and a real face may go on reacting.", "rev-vdW-DF2": 423.0, "r²SCAN+rVV10": 473.0, "optB88-vdW": 398.0, "RPBE": 398.0}, {"member": "[RhCl(PF3)2]2", "note": "With shared crowding, 473 K. The cycles already deposit from 323 K in rev-vdW-DF2 (solid Rh5B4), 373 K in r²SCAN+rVV10 (solid Rh5B4), 323 K in optB88-vdW (solid Rh5B4) and 323 K in RPBE (solid Rh5B4), and only the favouring of that solid keeps this from counting. How much of it would form wasn't calculated. At 125 °C rev-vdW-DF2 favours solid RhB after B2H6, by 0.63 eV an atom. The model keeps such atoms on top, for another dose to remove, so a real film may be less pure, or that solid. RhCl3 (which is assumed to be as volatile as RhI3) leaves as fast as its vapour pressure in the model allows at 550 to 625 °C in r²SCAN+rVV10; 525 °C in optB88-vdW. That rate is an upper bound, and the pressure can be several powers of ten off, so any etching, onset or end of growth there is unsure. It may be saturated, since one layer of Si or B can reduce about 70. Near or below the simulated amounts of B*, DFT's layers rebuild the face or react, so their saturation is unsure, and a real face may go on reacting.", "rev-vdW-DF2": 348.0, "r²SCAN+rVV10": 473.0, "optB88-vdW": 348.0, "RPBE": 373.0}], "agreement": {"margin": 25.0, "all methods but RPBE": {"on_each_member's_sign": {"agree": 4, "disagree": 0}, "on_each_pair's_order": {"agree": 0, "disagree": 0, "too_close_to_tell": 6}}, "all methods": {"on_each_member's_sign": {"agree": 4, "disagree": 0}, "on_each_pair's_order": {"agree": 0, "disagree": 1, "too_close_to_tell": 5}}, "r²SCAN+rVV10 against rev-vdW-DF2": {"on_each_member's_sign": {"agree": 4, "disagree": 0}, "on_each_pair's_order": {"agree": 0, "disagree": 0, "too_close_to_tell": 6}, "mean_difference": 87.5, "mean_absolute_difference_as_percent_of_the_mean_size": 22.0}, "optB88-vdW against rev-vdW-DF2": {"on_each_member's_sign": {"agree": 4, "disagree": 0}, "on_each_pair's_order": {"agree": 2, "disagree": 0, "too_close_to_tell": 4}, "mean_difference": 0.0, "mean_absolute_difference_as_percent_of_the_mean_size": 6.3}, "RPBE against rev-vdW-DF2": {"on_each_member's_sign": {"agree": 4, "disagree": 0}, "on_each_pair's_order": {"agree": 1, "disagree": 1, "too_close_to_tell": 4}, "mean_difference": -12.5, "mean_absolute_difference_as_percent_of_the_mean_size": 9.4, "mean_absolute_difference_in_changes_between_members_as_percent_of_their_mean_size": 140.0}}}, {"quantity": "the lowest temperature at which the precursor by itself goes on depositing its metal, or a carbide, nitride, oxide or phosphide of it, in K", "methods_and_checks": ["Our own mean-field simulations of thermal ALD on one face of the film, every 25 °C from 50 to 650 °C, with rate constants from plane-wave DFT: rev-vdW-DF2's structures and vibrations, and each functional's single points. The model has only the film's own surface and buries free carbon only where a quantity says so, so it can miss the decomposition that ends a real window. It assumes that by-products never return, so that an uphill cycle can run, that a dose of Si or B limits itself, and that just one layer of a compound film can react in a cycle, and mixes freely. It also assumes that H and a co-reactant's own species don't crowd the precursor's, though in DFT's layers they do. Many windows rest on that, so a note gives rev-vdW-DF2's value with shared crowding where it differs. Each cycle has its own list of steps, whose choice can change a carbon-bearing precursor's growth hundreds of times, and decide whether there is any. A full layer can jam, since a step's products need their whole size in it, which can give a false lack of growth. Growth can be very sensitive to those sizes: making one residue 7% smaller cut one cycle's a hundredfold, and giving fragments that differ only in H their own sizes, in place of one, moved some onsets by over 200 K, in several functionals alike. Growth counts as the film's where it's near its composition, the precursor doesn't go on depositing with its residues, and no one foreign solid stays favoured, with over one atom a nm² of its foreign elements on the face, through all the doses (in unlimited growth, the precursor's) of the last cycle, or of most of the last ones where they swing. One usually is after some dose, so a real film may be impure. Growth doesn't count as self-limited where a longer dose of the precursor, or of a co-reactant with Al or Zn, was found to raise the deposit steeply, to several layers. All four functionals put every checked deposition from a halide, a carbonyl or RuO4 too far uphill, by about half of its enthalpy's mean size, so a lack of growth, or etching, may be false even where they agree. This model missed our pass mark against published processes (70% of each outcome right, and temperatures within 50 K, better than guessing their median and 75% in order). So did an earlier version, whose cases guided its changes. It ran at its own doses, on flat faces, and is fitted to no case, but wasn't built blind to any. Growth counted, self-limited or not, at any temperature that the paper tried, unless one foreign solid stayed favoured. The figures are rev-vdW-DF2's. Its new cases are too few for a pass. Of 6 processes that grew the metal, it grew it in 3, but all of those are just old cases with one more dose. In 6 that grew an oxide or a nitride, it grew no metal, but nothing else either. For 7 precursors, its temperatures of decomposition were a mean 219 K from the published ones (42% of the absolute temperature; +162 K with its sign), or 120 K (23%; +40 K) if their carbon can become graphite, against 85 K for guessing their median. Many of the published ones are only upper bounds, and one is disputed. On the old cases, which are no test of the changes, it grew the metal in 19 of the 24 that did (RPBE in 4, and rev-vdW-DF2 in 2 if every adsorbate crowds every other), and wrongly in 3 of the 11 that didn't. It was off by 78 K (16%; +58 K) in 18 lowest reported temperatures of growth, against 47 K for guessing, and by 267 K (50%; +255 K) in 8 of decomposition, or 126 K (24%; +37 K) with graphite, against 86 K. Temperatures outside 50 to 650 °C count as those ends, and without graphite 9 of the 15 precursors didn't decompose below 650 °C. Most of the processes that grew the metal burn the ligands of Ru, Rh or Ir, and none confirms the model's growth from a chloride, or of a silicide or an aluminide. The model also missed our pass mark on published processes for Co, Cu, Ni, Pt, W and four nitrides, with no silicide or aluminide among them. They were listed beforehand, but the model was then changed after runs on closely related cycles, and a few weren't calculated. In rev-vdW-DF2 it grew the metal in 13 of 15 that did (7 if every adsorbate crowds every other, and 4 in RPBE), though two of those were only a Cu precursor's own decomposition. The count stayed at 13 until more of nitrogen's steps were added, which made it 14, but that came after these results had been seen, so the gain is no test. It grew the metal in just 2 of 12 more that had been set aside as poorer tests. It grew a conducting nitride in 2 of 10 that did, and only from 450 °C. Of 28 that gave an oxide, another nitride or nothing, it wrongly grew the conductor in 11 (4 with that crowding), and nothing in 14. With O₂ or O₃ as the only co-reactant, all 12 processes of Co, Cu, Ni and W really gave oxides, but it gave the metal in 7. It was off by a mean 122 K (23% of the absolute temperature; +89 K with its sign) in 11 lowest reported temperatures of growth, most of all on the nitrides, against 79 K for guessing their median. In 11 temperatures of decomposition, many only bounds and none on Cu or Ni, it was off by 264 K (51%; +264 K), or 135 K (26%; +84 K) with graphite, against 66 K. Those figures count as 650 °C the 2 that didn't grow below that, and the 7 that didn't decompose (1 with graphite)."], "members": [{"member": "Rh(C2H4)2(acac)", "note": "No temperature can be given in rev-vdW-DF2, r²SCAN+rVV10, optB88-vdW and RPBE. The precursor's carbon has no sink in the model's main runs, so any that stays shuts the face, and limits the growth by assumption. A lack of deposition by the precursor alone, or a window's upper end, is therefore no sign that it's stable. In the other limit, if its carbon can also become graphite with no barrier, which may be too easy, the precursor alone first goes on depositing at 150 °C in rev-vdW-DF2. Near or below the simulated amounts of CHC*, DFT's layers rebuild the face or react, so their saturation is unsure, and a real face may go on reacting."}, {"member": "Rh(Me-amd)(CO)2", "note": "The precursor's carbon has no sink in the model's main runs, so any that stays shuts the face, and limits the growth by assumption. A lack of deposition by the precursor alone, or a window's upper end, is therefore no sign that it's stable. In the other limit, if its carbon can also become graphite with no barrier, which may be too easy, the precursor alone first goes on depositing at 275 °C in rev-vdW-DF2.", "rev-vdW-DF2": 548.0, "r²SCAN+rVV10": 573.0, "optB88-vdW": 548.0, "RPBE": 373.0}, {"member": "Rh(acac)(CO)2", "note": "No temperature can be given in RPBE. The precursor's carbon has no sink in the model's main runs, so any that stays shuts the face, and limits the growth by assumption. A lack of deposition by the precursor alone, or a window's upper end, is therefore no sign that it's stable. In the other limit, if its carbon can also become graphite with no barrier, which may be too easy, the precursor alone first goes on depositing at 150 °C in rev-vdW-DF2. Near or below the simulated amounts of CHC*, DFT's layers rebuild the face or react, so their saturation is unsure, and a real face may go on reacting.", "rev-vdW-DF2": 523.0, "r²SCAN+rVV10": 548.0, "optB88-vdW": 473.0}, {"member": "Rh(acac)(cod)", "note": "No temperature can be given in rev-vdW-DF2, r²SCAN+rVV10, optB88-vdW and RPBE. The precursor's carbon has no sink in the model's main runs, so any that stays shuts the face, and limits the growth by assumption. A lack of deposition by the precursor alone, or a window's upper end, is therefore no sign that it's stable. In the other limit, if its carbon can also become graphite with no barrier, which may be too easy, the precursor alone first goes on depositing at 375 °C in rev-vdW-DF2."}, {"member": "Rh(acac)3", "note": "No temperature can be given in rev-vdW-DF2, r²SCAN+rVV10, optB88-vdW and RPBE. The precursor's carbon has no sink in the model's main runs, so any that stays shuts the face, and limits the growth by assumption. A lack of deposition by the precursor alone, or a window's upper end, is therefore no sign that it's stable."}, {"member": "Rh(hfac)(CO)2", "note": "No temperature can be given in rev-vdW-DF2, r²SCAN+rVV10, optB88-vdW and RPBE. The precursor's carbon has no sink in the model's main runs, so any that stays shuts the face, and limits the growth by assumption. A lack of deposition by the precursor alone, or a window's upper end, is therefore no sign that it's stable. In the other limit, if its carbon can also become graphite with no barrier, which may be too easy, the precursor alone still stops up to 650 °C in rev-vdW-DF2. Other residues, or fragments that don't reach bare C, can still shut the face, so that is no sign of stability either."}, {"member": "RhCl3", "note": "In rev-vdW-DF2, if it is as volatile as RhI3, RhCl3's dose is over 10,000 times its vapour pressure at 50 to 575 °C, so it would probably just condense there. The model doesn't let it, so any growth there may be false.", "rev-vdW-DF2": 523.0, "r²SCAN+rVV10": 573.0, "optB88-vdW": 523.0, "RPBE": 423.0}, {"member": "RhF6", "note": "None up to 923 K in rev-vdW-DF2, r²SCAN+rVV10, optB88-vdW and RPBE. That rate is an upper bound, and the pressure can be several powers of ten off, so any etching, onset or end of growth there is unsure. Near or below the simulated amounts of F*, DFT's layers rebuild the face or react, so their saturation is unsure, and a real face may go on reacting."}, {"member": "[RhCl(CO)2]2", "note": "The precursor's carbon has no sink in the model's main runs, so any that stays shuts the face, and limits the growth by assumption. A lack of deposition by the precursor alone, or a window's upper end, is therefore no sign that it's stable. In the other limit, if its carbon can also become graphite with no barrier, which may be too easy, the precursor alone first goes on depositing at 250 °C in rev-vdW-DF2. RhCl3 (which is assumed to be as volatile as RhI3) leaves as fast as its vapour pressure in the model allows at 475 to 650 °C in rev-vdW-DF2; 550 to 650 °C in r²SCAN+rVV10; 525 to 650 °C in optB88-vdW. That rate is an upper bound, and the pressure can be several powers of ten off, so any etching, onset or end of growth there is unsure.", "rev-vdW-DF2": 523.0, "r²SCAN+rVV10": 573.0, "optB88-vdW": 523.0, "RPBE": 423.0}, {"member": "[RhCl(PF3)2]2", "note": "RhCl3 (which is assumed to be as volatile as RhI3) leaves as fast as its vapour pressure in the model allows at 550 to 625 °C in r²SCAN+rVV10; 525 °C in optB88-vdW. That rate is an upper bound, and the pressure can be several powers of ten off, so any etching, onset or end of growth there is unsure.", "rev-vdW-DF2": 648.0, "r²SCAN+rVV10": 698.0, "optB88-vdW": 623.0, "RPBE": 548.0}], "agreement": {"margin": 25.0, "all methods but RPBE": {"on_each_member's_sign": {"agree": 5, "disagree": 0}, "on_each_pair's_order": {"agree": 4, "disagree": 0, "too_close_to_tell": 6}}, "all methods": {"on_each_member's_sign": {"agree": 5, "disagree": 0}, "on_each_pair's_order": {"agree": 4, "disagree": 0, "too_close_to_tell": 6}}, "r²SCAN+rVV10 against rev-vdW-DF2": {"on_each_member's_sign": {"agree": 5, "disagree": 0}, "on_each_pair's_order": {"agree": 4, "disagree": 0, "too_close_to_tell": 6}, "mean_difference": 40.0, "mean_absolute_difference_as_percent_of_the_mean_size": 7.2, "mean_absolute_difference_in_changes_between_members_as_percent_of_their_mean_size": 27.3}, "optB88-vdW against rev-vdW-DF2": {"on_each_member's_sign": {"agree": 5, "disagree": 0}, "on_each_pair's_order": {"agree": 4, "disagree": 0, "too_close_to_tell": 6}, "mean_difference": -15.0, "mean_absolute_difference_as_percent_of_the_mean_size": 2.7, "mean_absolute_difference_in_changes_between_members_as_percent_of_their_mean_size": 45.5}, "RPBE against rev-vdW-DF2": {"on_each_member's_sign": {"agree": 4, "disagree": 0}, "on_each_pair's_order": {"agree": 3, "disagree": 0, "too_close_to_tell": 3}, "mean_difference": -119.0, "mean_absolute_difference_as_percent_of_the_mean_size": 21.2, "mean_absolute_difference_in_changes_between_members_as_percent_of_their_mean_size": 56.2}}}, {"quantity": "the lowest temperature at which one dose of the precursor by itself leaves a C atom a nm² in broken ligands, in K", "methods_and_checks": ["Our own mean-field simulations of thermal ALD on one face of the film, every 25 °C from 50 to 650 °C, with rate constants from plane-wave DFT: rev-vdW-DF2's structures and vibrations, and each functional's single points. The model has only the film's own surface and buries free carbon only where a quantity says so, so it can miss the decomposition that ends a real window. It assumes that by-products never return, so that an uphill cycle can run, that a dose of Si or B limits itself, and that just one layer of a compound film can react in a cycle, and mixes freely. It also assumes that H and a co-reactant's own species don't crowd the precursor's, though in DFT's layers they do. Many windows rest on that, so a note gives rev-vdW-DF2's value with shared crowding where it differs. Each cycle has its own list of steps, whose choice can change a carbon-bearing precursor's growth hundreds of times, and decide whether there is any. A full layer can jam, since a step's products need their whole size in it, which can give a false lack of growth. Growth can be very sensitive to those sizes: making one residue 7% smaller cut one cycle's a hundredfold, and giving fragments that differ only in H their own sizes, in place of one, moved some onsets by over 200 K, in several functionals alike. Growth counts as the film's where it's near its composition, the precursor doesn't go on depositing with its residues, and no one foreign solid stays favoured, with over one atom a nm² of its foreign elements on the face, through all the doses (in unlimited growth, the precursor's) of the last cycle, or of most of the last ones where they swing. One usually is after some dose, so a real film may be impure. Growth doesn't count as self-limited where a longer dose of the precursor, or of a co-reactant with Al or Zn, was found to raise the deposit steeply, to several layers. All four functionals put every checked deposition from a halide, a carbonyl or RuO4 too far uphill, by about half of its enthalpy's mean size, so a lack of growth, or etching, may be false even where they agree. This model missed our pass mark against published processes (70% of each outcome right, and temperatures within 50 K, better than guessing their median and 75% in order). So did an earlier version, whose cases guided its changes. It ran at its own doses, on flat faces, and is fitted to no case, but wasn't built blind to any. Growth counted, self-limited or not, at any temperature that the paper tried, unless one foreign solid stayed favoured. The figures are rev-vdW-DF2's. Its new cases are too few for a pass. Of 6 processes that grew the metal, it grew it in 3, but all of those are just old cases with one more dose. In 6 that grew an oxide or a nitride, it grew no metal, but nothing else either. For 7 precursors, its temperatures of decomposition were a mean 219 K from the published ones (42% of the absolute temperature; +162 K with its sign), or 120 K (23%; +40 K) if their carbon can become graphite, against 85 K for guessing their median. Many of the published ones are only upper bounds, and one is disputed. On the old cases, which are no test of the changes, it grew the metal in 19 of the 24 that did (RPBE in 4, and rev-vdW-DF2 in 2 if every adsorbate crowds every other), and wrongly in 3 of the 11 that didn't. It was off by 78 K (16%; +58 K) in 18 lowest reported temperatures of growth, against 47 K for guessing, and by 267 K (50%; +255 K) in 8 of decomposition, or 126 K (24%; +37 K) with graphite, against 86 K. Temperatures outside 50 to 650 °C count as those ends, and without graphite 9 of the 15 precursors didn't decompose below 650 °C. Most of the processes that grew the metal burn the ligands of Ru, Rh or Ir, and none confirms the model's growth from a chloride, or of a silicide or an aluminide. The model also missed our pass mark on published processes for Co, Cu, Ni, Pt, W and four nitrides, with no silicide or aluminide among them. They were listed beforehand, but the model was then changed after runs on closely related cycles, and a few weren't calculated. In rev-vdW-DF2 it grew the metal in 13 of 15 that did (7 if every adsorbate crowds every other, and 4 in RPBE), though two of those were only a Cu precursor's own decomposition. The count stayed at 13 until more of nitrogen's steps were added, which made it 14, but that came after these results had been seen, so the gain is no test. It grew the metal in just 2 of 12 more that had been set aside as poorer tests. It grew a conducting nitride in 2 of 10 that did, and only from 450 °C. Of 28 that gave an oxide, another nitride or nothing, it wrongly grew the conductor in 11 (4 with that crowding), and nothing in 14. With O₂ or O₃ as the only co-reactant, all 12 processes of Co, Cu, Ni and W really gave oxides, but it gave the metal in 7. It was off by a mean 122 K (23% of the absolute temperature; +89 K with its sign) in 11 lowest reported temperatures of growth, most of all on the nitrides, against 79 K for guessing their median. In 11 temperatures of decomposition, many only bounds and none on Cu or Ni, it was off by 264 K (51%; +264 K), or 135 K (26%; +84 K) with graphite, against 66 K. Those figures count as 650 °C the 2 that didn't grow below that, and the 7 that didn't decompose (1 with graphite)."], "members": [{"member": "Rh(C2H4)2(acac)", "note": "None up to 923 K in RPBE. Perhaps lower in rev-vdW-DF2, r²SCAN+rVV10 and optB88-vdW. The precursor's carbon has no sink in the model's main runs, so any that stays shuts the face, and limits the growth by assumption. A lack of deposition by the precursor alone, or a window's upper end, is therefore no sign that it's stable. In the other limit, if its carbon can also become graphite with no barrier, which may be too easy, the precursor alone first goes on depositing at 150 °C in rev-vdW-DF2. Near or below the simulated amounts of CHC*, DFT's layers rebuild the face or react, so their saturation is unsure, and a real face may go on reacting.", "rev-vdW-DF2": 323.0, "r²SCAN+rVV10": 323.0, "optB88-vdW": 323.0}, {"member": "Rh(Me-amd)(CO)2", "note": "Perhaps lower in rev-vdW-DF2, r²SCAN+rVV10, optB88-vdW and RPBE. The precursor's carbon has no sink in the model's main runs, so any that stays shuts the face, and limits the growth by assumption. A lack of deposition by the precursor alone, or a window's upper end, is therefore no sign that it's stable. In the other limit, if its carbon can also become graphite with no barrier, which may be too easy, the precursor alone first goes on depositing at 275 °C in rev-vdW-DF2.", "rev-vdW-DF2": 323.0, "r²SCAN+rVV10": 323.0, "optB88-vdW": 323.0, "RPBE": 323.0}, {"member": "Rh(acac)(CO)2", "note": "Perhaps lower in rev-vdW-DF2, r²SCAN+rVV10, optB88-vdW and RPBE. The precursor's carbon has no sink in the model's main runs, so any that stays shuts the face, and limits the growth by assumption. A lack of deposition by the precursor alone, or a window's upper end, is therefore no sign that it's stable. In the other limit, if its carbon can also become graphite with no barrier, which may be too easy, the precursor alone first goes on depositing at 150 °C in rev-vdW-DF2. Near or below the simulated amounts of CHC*, DFT's layers rebuild the face or react, so their saturation is unsure, and a real face may go on reacting.", "rev-vdW-DF2": 323.0, "r²SCAN+rVV10": 323.0, "optB88-vdW": 323.0, "RPBE": 323.0}, {"member": "Rh(acac)(cod)", "note": "None up to 923 K in RPBE. Perhaps lower in rev-vdW-DF2, r²SCAN+rVV10 and optB88-vdW. The precursor's carbon has no sink in the model's main runs, so any that stays shuts the face, and limits the growth by assumption. A lack of deposition by the precursor alone, or a window's upper end, is therefore no sign that it's stable. In the other limit, if its carbon can also become graphite with no barrier, which may be too easy, the precursor alone first goes on depositing at 375 °C in rev-vdW-DF2.", "rev-vdW-DF2": 323.0, "r²SCAN+rVV10": 323.0, "optB88-vdW": 323.0}, {"member": "Rh(acac)3", "note": "None up to 923 K in RPBE. Perhaps lower in rev-vdW-DF2, r²SCAN+rVV10 and optB88-vdW. The precursor's carbon has no sink in the model's main runs, so any that stays shuts the face, and limits the growth by assumption. A lack of deposition by the precursor alone, or a window's upper end, is therefore no sign that it's stable.", "rev-vdW-DF2": 323.0, "r²SCAN+rVV10": 323.0, "optB88-vdW": 323.0}, {"member": "Rh(hfac)(CO)2", "note": "Perhaps lower in rev-vdW-DF2 and optB88-vdW. The precursor's carbon has no sink in the model's main runs, so any that stays shuts the face, and limits the growth by assumption. A lack of deposition by the precursor alone, or a window's upper end, is therefore no sign that it's stable. In the other limit, if its carbon can also become graphite with no barrier, which may be too easy, the precursor alone still stops up to 650 °C in rev-vdW-DF2. Other residues, or fragments that don't reach bare C, can still shut the face, so that is no sign of stability either.", "rev-vdW-DF2": 323.0, "r²SCAN+rVV10": 348.0, "optB88-vdW": 323.0, "RPBE": 498.0}, {"member": "[RhCl(CO)2]2", "note": "None up to 923 K in rev-vdW-DF2, r²SCAN+rVV10, optB88-vdW and RPBE. The precursor's carbon has no sink in the model's main runs, so any that stays shuts the face, and limits the growth by assumption. A lack of deposition by the precursor alone, or a window's upper end, is therefore no sign that it's stable. In the other limit, if its carbon can also become graphite with no barrier, which may be too easy, the precursor alone first goes on depositing at 250 °C in rev-vdW-DF2. RhCl3 (which is assumed to be as volatile as RhI3) leaves as fast as its vapour pressure in the model allows at 475 to 650 °C in rev-vdW-DF2; 550 to 650 °C in r²SCAN+rVV10; 525 to 650 °C in optB88-vdW. That rate is an upper bound, and the pressure can be several powers of ten off, so any etching, onset or end of growth there is unsure."}], "agreement": {"margin": 25.0, "all methods but RPBE": {"on_each_member's_sign": {"agree": 6, "disagree": 0}, "on_each_pair's_order": {"agree": 0, "disagree": 0, "too_close_to_tell": 15}}, "all methods": {"on_each_member's_sign": {"agree": 6, "disagree": 0}, "on_each_pair's_order": {"agree": 0, "disagree": 0, "too_close_to_tell": 15}}, "r²SCAN+rVV10 against rev-vdW-DF2": {"on_each_member's_sign": {"agree": 6, "disagree": 0}, "on_each_pair's_order": {"agree": 0, "disagree": 0, "too_close_to_tell": 15}, "mean_difference": 4.17, "mean_absolute_difference_as_percent_of_the_mean_size": 1.3, "mean_absolute_difference_in_changes_between_members_as_percent_of_their_mean_size": null}, "optB88-vdW against rev-vdW-DF2": {"on_each_member's_sign": {"agree": 6, "disagree": 0}, "on_each_pair's_order": {"agree": 0, "disagree": 0, "too_close_to_tell": 15}, "mean_difference": 0.0, "mean_absolute_difference_as_percent_of_the_mean_size": 0.0, "mean_absolute_difference_in_changes_between_members_as_percent_of_their_mean_size": null}, "RPBE against rev-vdW-DF2": {"on_each_member's_sign": {"agree": 3, "disagree": 0}, "on_each_pair's_order": {"agree": 0, "disagree": 0, "too_close_to_tell": 3}, "mean_difference": 58.3, "mean_absolute_difference_as_percent_of_the_mean_size": 18.1, "mean_absolute_difference_in_changes_between_members_as_percent_of_their_mean_size": null}}}, {"quantity": "the lowest temperature at which the precursor by itself goes on depositing if its carbon can also become graphite with no barrier, in K", "methods_and_checks": ["Our own mean-field simulations of thermal ALD on one face of the film, every 25 °C from 50 to 650 °C, with rate constants from plane-wave DFT: rev-vdW-DF2's structures and vibrations, and each functional's single points. The model has only the film's own surface and buries free carbon only where a quantity says so, so it can miss the decomposition that ends a real window. It assumes that by-products never return, so that an uphill cycle can run, that a dose of Si or B limits itself, and that just one layer of a compound film can react in a cycle, and mixes freely. It also assumes that H and a co-reactant's own species don't crowd the precursor's, though in DFT's layers they do. Many windows rest on that, so a note gives rev-vdW-DF2's value with shared crowding where it differs. Each cycle has its own list of steps, whose choice can change a carbon-bearing precursor's growth hundreds of times, and decide whether there is any. A full layer can jam, since a step's products need their whole size in it, which can give a false lack of growth. Growth can be very sensitive to those sizes: making one residue 7% smaller cut one cycle's a hundredfold, and giving fragments that differ only in H their own sizes, in place of one, moved some onsets by over 200 K, in several functionals alike. Growth counts as the film's where it's near its composition, the precursor doesn't go on depositing with its residues, and no one foreign solid stays favoured, with over one atom a nm² of its foreign elements on the face, through all the doses (in unlimited growth, the precursor's) of the last cycle, or of most of the last ones where they swing. One usually is after some dose, so a real film may be impure. Growth doesn't count as self-limited where a longer dose of the precursor, or of a co-reactant with Al or Zn, was found to raise the deposit steeply, to several layers. All four functionals put every checked deposition from a halide, a carbonyl or RuO4 too far uphill, by about half of its enthalpy's mean size, so a lack of growth, or etching, may be false even where they agree. This model missed our pass mark against published processes (70% of each outcome right, and temperatures within 50 K, better than guessing their median and 75% in order). So did an earlier version, whose cases guided its changes. It ran at its own doses, on flat faces, and is fitted to no case, but wasn't built blind to any. Growth counted, self-limited or not, at any temperature that the paper tried, unless one foreign solid stayed favoured. The figures are rev-vdW-DF2's. Its new cases are too few for a pass. Of 6 processes that grew the metal, it grew it in 3, but all of those are just old cases with one more dose. In 6 that grew an oxide or a nitride, it grew no metal, but nothing else either. For 7 precursors, its temperatures of decomposition were a mean 219 K from the published ones (42% of the absolute temperature; +162 K with its sign), or 120 K (23%; +40 K) if their carbon can become graphite, against 85 K for guessing their median. Many of the published ones are only upper bounds, and one is disputed. On the old cases, which are no test of the changes, it grew the metal in 19 of the 24 that did (RPBE in 4, and rev-vdW-DF2 in 2 if every adsorbate crowds every other), and wrongly in 3 of the 11 that didn't. It was off by 78 K (16%; +58 K) in 18 lowest reported temperatures of growth, against 47 K for guessing, and by 267 K (50%; +255 K) in 8 of decomposition, or 126 K (24%; +37 K) with graphite, against 86 K. Temperatures outside 50 to 650 °C count as those ends, and without graphite 9 of the 15 precursors didn't decompose below 650 °C. Most of the processes that grew the metal burn the ligands of Ru, Rh or Ir, and none confirms the model's growth from a chloride, or of a silicide or an aluminide. The model also missed our pass mark on published processes for Co, Cu, Ni, Pt, W and four nitrides, with no silicide or aluminide among them. They were listed beforehand, but the model was then changed after runs on closely related cycles, and a few weren't calculated. In rev-vdW-DF2 it grew the metal in 13 of 15 that did (7 if every adsorbate crowds every other, and 4 in RPBE), though two of those were only a Cu precursor's own decomposition. The count stayed at 13 until more of nitrogen's steps were added, which made it 14, but that came after these results had been seen, so the gain is no test. It grew the metal in just 2 of 12 more that had been set aside as poorer tests. It grew a conducting nitride in 2 of 10 that did, and only from 450 °C. Of 28 that gave an oxide, another nitride or nothing, it wrongly grew the conductor in 11 (4 with that crowding), and nothing in 14. With O₂ or O₃ as the only co-reactant, all 12 processes of Co, Cu, Ni and W really gave oxides, but it gave the metal in 7. It was off by a mean 122 K (23% of the absolute temperature; +89 K with its sign) in 11 lowest reported temperatures of growth, most of all on the nitrides, against 79 K for guessing their median. In 11 temperatures of decomposition, many only bounds and none on Cu or Ni, it was off by 264 K (51%; +264 K), or 135 K (26%; +84 K) with graphite, against 66 K. Those figures count as 650 °C the 2 that didn't grow below that, and the 7 that didn't decompose (1 with graphite)."], "members": [{"member": "Rh(C2H4)2(acac)", "note": "No temperature can be given in RPBE. The precursor's carbon has no sink in the model's main runs, so any that stays shuts the face, and limits the growth by assumption. A lack of deposition by the precursor alone, or a window's upper end, is therefore no sign that it's stable. In the other limit, if its carbon can also become graphite with no barrier, which may be too easy, the precursor alone first goes on depositing at 150 °C in rev-vdW-DF2. Near or below the simulated amounts of CHC*, DFT's layers rebuild the face or react, so their saturation is unsure, and a real face may go on reacting.", "rev-vdW-DF2": 423.0, "r²SCAN+rVV10": 448.0, "optB88-vdW": 423.0}, {"member": "Rh(Me-amd)(CO)2", "note": "The precursor's carbon has no sink in the model's main runs, so any that stays shuts the face, and limits the growth by assumption. A lack of deposition by the precursor alone, or a window's upper end, is therefore no sign that it's stable. In the other limit, if its carbon can also become graphite with no barrier, which may be too easy, the precursor alone first goes on depositing at 275 °C in rev-vdW-DF2.", "rev-vdW-DF2": 548.0, "r²SCAN+rVV10": 573.0, "optB88-vdW": 548.0, "RPBE": 373.0}, {"member": "Rh(acac)(CO)2", "note": "The precursor's carbon has no sink in the model's main runs, so any that stays shuts the face, and limits the growth by assumption. A lack of deposition by the precursor alone, or a window's upper end, is therefore no sign that it's stable. In the other limit, if its carbon can also become graphite with no barrier, which may be too easy, the precursor alone first goes on depositing at 150 °C in rev-vdW-DF2. Near or below the simulated amounts of CHC*, DFT's layers rebuild the face or react, so their saturation is unsure, and a real face may go on reacting.", "rev-vdW-DF2": 423.0, "r²SCAN+rVV10": 448.0, "optB88-vdW": 423.0, "RPBE": 423.0}, {"member": "Rh(acac)(cod)", "note": "No temperature can be given in RPBE. The precursor's carbon has no sink in the model's main runs, so any that stays shuts the face, and limits the growth by assumption. A lack of deposition by the precursor alone, or a window's upper end, is therefore no sign that it's stable. In the other limit, if its carbon can also become graphite with no barrier, which may be too easy, the precursor alone first goes on depositing at 375 °C in rev-vdW-DF2.", "rev-vdW-DF2": 648.0, "r²SCAN+rVV10": 673.0, "optB88-vdW": 723.0}, {"member": "Rh(acac)3", "note": "No temperature can be given in RPBE. The precursor's carbon has no sink in the model's main runs, so any that stays shuts the face, and limits the growth by assumption. A lack of deposition by the precursor alone, or a window's upper end, is therefore no sign that it's stable.", "rev-vdW-DF2": 498.0, "r²SCAN+rVV10": 498.0, "optB88-vdW": 473.0}, {"member": "Rh(hfac)(CO)2", "note": "No temperature can be given in rev-vdW-DF2, r²SCAN+rVV10, optB88-vdW and RPBE. The precursor's carbon has no sink in the model's main runs, so any that stays shuts the face, and limits the growth by assumption. A lack of deposition by the precursor alone, or a window's upper end, is therefore no sign that it's stable. In the other limit, if its carbon can also become graphite with no barrier, which may be too easy, the precursor alone still stops up to 650 °C in rev-vdW-DF2. Other residues, or fragments that don't reach bare C, can still shut the face, so that is no sign of stability either."}, {"member": "[RhCl(CO)2]2", "note": "The precursor's carbon has no sink in the model's main runs, so any that stays shuts the face, and limits the growth by assumption. A lack of deposition by the precursor alone, or a window's upper end, is therefore no sign that it's stable. In the other limit, if its carbon can also become graphite with no barrier, which may be too easy, the precursor alone first goes on depositing at 250 °C in rev-vdW-DF2. RhCl3 (which is assumed to be as volatile as RhI3) leaves as fast as its vapour pressure in the model allows at 475 to 650 °C in rev-vdW-DF2; 550 to 650 °C in r²SCAN+rVV10; 525 to 650 °C in optB88-vdW. That rate is an upper bound, and the pressure can be several powers of ten off, so any etching, onset or end of growth there is unsure.", "rev-vdW-DF2": 523.0, "r²SCAN+rVV10": 573.0, "optB88-vdW": 523.0, "RPBE": 423.0}], "agreement": {"margin": 25.0, "all methods but RPBE": {"on_each_member's_sign": {"agree": 6, "disagree": 0}, "on_each_pair's_order": {"agree": 12, "disagree": 0, "too_close_to_tell": 3}}, "all methods": {"on_each_member's_sign": {"agree": 6, "disagree": 0}, "on_each_pair's_order": {"agree": 10, "disagree": 1, "too_close_to_tell": 4}}, "r²SCAN+rVV10 against rev-vdW-DF2": {"on_each_member's_sign": {"agree": 6, "disagree": 0}, "on_each_pair's_order": {"agree": 12, "disagree": 0, "too_close_to_tell": 3}, "mean_difference": 25.0, "mean_absolute_difference_as_percent_of_the_mean_size": 4.9, "mean_absolute_difference_in_changes_between_members_as_percent_of_their_mean_size": 16.4}, "optB88-vdW against rev-vdW-DF2": {"on_each_member's_sign": {"agree": 6, "disagree": 0}, "on_each_pair's_order": {"agree": 12, "disagree": 0, "too_close_to_tell": 3}, "mean_difference": 8.33, "mean_absolute_difference_as_percent_of_the_mean_size": 3.3, "mean_absolute_difference_in_changes_between_members_as_percent_of_their_mean_size": 32.8}, "RPBE against rev-vdW-DF2": {"on_each_member's_sign": {"agree": 3, "disagree": 0}, "on_each_pair's_order": {"agree": 0, "disagree": 1, "too_close_to_tell": 2}, "mean_difference": -91.7, "mean_absolute_difference_as_percent_of_the_mean_size": 18.4, "mean_absolute_difference_in_changes_between_members_as_percent_of_their_mean_size": 140.0}}}, {"quantity": "the width of the film's window of self-limited growth up to 400 °C, in K (25 for each temperature in it)", "methods_and_checks": ["Our own mean-field simulations of thermal ALD on one face of the film, every 25 °C from 50 to 650 °C, with rate constants from plane-wave DFT: rev-vdW-DF2's structures and vibrations, and each functional's single points. The model has only the film's own surface and buries free carbon only where a quantity says so, so it can miss the decomposition that ends a real window. It assumes that by-products never return, so that an uphill cycle can run, that a dose of Si or B limits itself, and that just one layer of a compound film can react in a cycle, and mixes freely. It also assumes that H and a co-reactant's own species don't crowd the precursor's, though in DFT's layers they do. Many windows rest on that, so a note gives rev-vdW-DF2's value with shared crowding where it differs. Each cycle has its own list of steps, whose choice can change a carbon-bearing precursor's growth hundreds of times, and decide whether there is any. A full layer can jam, since a step's products need their whole size in it, which can give a false lack of growth. Growth can be very sensitive to those sizes: making one residue 7% smaller cut one cycle's a hundredfold, and giving fragments that differ only in H their own sizes, in place of one, moved some onsets by over 200 K, in several functionals alike. Growth counts as the film's where it's near its composition, the precursor doesn't go on depositing with its residues, and no one foreign solid stays favoured, with over one atom a nm² of its foreign elements on the face, through all the doses (in unlimited growth, the precursor's) of the last cycle, or of most of the last ones where they swing. One usually is after some dose, so a real film may be impure. Growth doesn't count as self-limited where a longer dose of the precursor, or of a co-reactant with Al or Zn, was found to raise the deposit steeply, to several layers. All four functionals put every checked deposition from a halide, a carbonyl or RuO4 too far uphill, by about half of its enthalpy's mean size, so a lack of growth, or etching, may be false even where they agree. This model missed our pass mark against published processes (70% of each outcome right, and temperatures within 50 K, better than guessing their median and 75% in order). So did an earlier version, whose cases guided its changes. It ran at its own doses, on flat faces, and is fitted to no case, but wasn't built blind to any. Growth counted, self-limited or not, at any temperature that the paper tried, unless one foreign solid stayed favoured. The figures are rev-vdW-DF2's. Its new cases are too few for a pass. Of 6 processes that grew the metal, it grew it in 3, but all of those are just old cases with one more dose. In 6 that grew an oxide or a nitride, it grew no metal, but nothing else either. For 7 precursors, its temperatures of decomposition were a mean 219 K from the published ones (42% of the absolute temperature; +162 K with its sign), or 120 K (23%; +40 K) if their carbon can become graphite, against 85 K for guessing their median. Many of the published ones are only upper bounds, and one is disputed. On the old cases, which are no test of the changes, it grew the metal in 19 of the 24 that did (RPBE in 4, and rev-vdW-DF2 in 2 if every adsorbate crowds every other), and wrongly in 3 of the 11 that didn't. It was off by 78 K (16%; +58 K) in 18 lowest reported temperatures of growth, against 47 K for guessing, and by 267 K (50%; +255 K) in 8 of decomposition, or 126 K (24%; +37 K) with graphite, against 86 K. Temperatures outside 50 to 650 °C count as those ends, and without graphite 9 of the 15 precursors didn't decompose below 650 °C. Most of the processes that grew the metal burn the ligands of Ru, Rh or Ir, and none confirms the model's growth from a chloride, or of a silicide or an aluminide. The model also missed our pass mark on published processes for Co, Cu, Ni, Pt, W and four nitrides, with no silicide or aluminide among them. They were listed beforehand, but the model was then changed after runs on closely related cycles, and a few weren't calculated. In rev-vdW-DF2 it grew the metal in 13 of 15 that did (7 if every adsorbate crowds every other, and 4 in RPBE), though two of those were only a Cu precursor's own decomposition. The count stayed at 13 until more of nitrogen's steps were added, which made it 14, but that came after these results had been seen, so the gain is no test. It grew the metal in just 2 of 12 more that had been set aside as poorer tests. It grew a conducting nitride in 2 of 10 that did, and only from 450 °C. Of 28 that gave an oxide, another nitride or nothing, it wrongly grew the conductor in 11 (4 with that crowding), and nothing in 14. With O₂ or O₃ as the only co-reactant, all 12 processes of Co, Cu, Ni and W really gave oxides, but it gave the metal in 7. It was off by a mean 122 K (23% of the absolute temperature; +89 K with its sign) in 11 lowest reported temperatures of growth, most of all on the nitrides, against 79 K for guessing their median. In 11 temperatures of decomposition, many only bounds and none on Cu or Ni, it was off by 264 K (51%; +264 K), or 135 K (26%; +84 K) with graphite, against 66 K. Those figures count as 650 °C the 2 that didn't grow below that, and the 7 that didn't decompose (1 with graphite)."], "members": [{"member": "Rh(C2H4)2(acac)", "note": "The precursor's carbon has no sink in the model's main runs, so any that stays shuts the face, and limits the growth by assumption. A lack of deposition by the precursor alone, or a window's upper end, is therefore no sign that it's stable. In the other limit, if its carbon can also become graphite with no barrier, which may be too easy, the precursor alone first goes on depositing at 150 °C in rev-vdW-DF2. Near or below the simulated amounts of B* and CHC*, DFT's layers rebuild the face or react, so their saturation is unsure, and a real face may go on reacting.", "rev-vdW-DF2": 0.0, "r²SCAN+rVV10": 0.0, "optB88-vdW": 0.0, "RPBE": 0.0}, {"member": "Rh(Me-amd)(CO)2", "note": "The precursor's carbon has no sink in the model's main runs, so any that stays shuts the face, and limits the growth by assumption. A lack of deposition by the precursor alone, or a window's upper end, is therefore no sign that it's stable. In the other limit, if its carbon can also become graphite with no barrier, which may be too easy, the precursor alone first goes on depositing at 275 °C in rev-vdW-DF2. Growth counts as self-limited at 150 to 375 °C in RPBE, though it's unlimited at a lower temperature. Only thresholds tell the two apart, so it may still rise in step with the dose. Near or below the simulated amounts of B*, DFT's layers rebuild the face or react, so their saturation is unsure, and a real face may go on reacting.", "rev-vdW-DF2": 0.0, "r²SCAN+rVV10": 0.0, "optB88-vdW": 0.0, "RPBE": 0.0}, {"member": "Rh(acac)(CO)2", "note": "The precursor's carbon has no sink in the model's main runs, so any that stays shuts the face, and limits the growth by assumption. A lack of deposition by the precursor alone, or a window's upper end, is therefore no sign that it's stable. In the other limit, if its carbon can also become graphite with no barrier, which may be too easy, the precursor alone first goes on depositing at 150 °C in rev-vdW-DF2. Near or below the simulated amounts of B* and CHC*, DFT's layers rebuild the face or react, so their saturation is unsure, and a real face may go on reacting.", "rev-vdW-DF2": 0.0, "r²SCAN+rVV10": 0.0, "optB88-vdW": 0.0, "RPBE": 0.0}, {"member": "Rh(acac)(cod)", "note": "The precursor's carbon has no sink in the model's main runs, so any that stays shuts the face, and limits the growth by assumption. A lack of deposition by the precursor alone, or a window's upper end, is therefore no sign that it's stable. In the other limit, if its carbon can also become graphite with no barrier, which may be too easy, the precursor alone first goes on depositing at 375 °C in rev-vdW-DF2. Near or below the simulated amounts of B*, DFT's layers rebuild the face or react, so their saturation is unsure, and a real face may go on reacting.", "rev-vdW-DF2": 0.0, "r²SCAN+rVV10": 0.0, "optB88-vdW": 0.0, "RPBE": 0.0}, {"member": "Rh(acac)3", "note": "The precursor's carbon has no sink in the model's main runs, so any that stays shuts the face, and limits the growth by assumption. A lack of deposition by the precursor alone, or a window's upper end, is therefore no sign that it's stable. Near or below the simulated amounts of B*, DFT's layers rebuild the face or react, so their saturation is unsure, and a real face may go on reacting.", "rev-vdW-DF2": 0.0, "r²SCAN+rVV10": 0.0, "optB88-vdW": 0.0, "RPBE": 0.0}, {"member": "Rh(hfac)(CO)2", "note": "The precursor's carbon has no sink in the model's main runs, so any that stays shuts the face, and limits the growth by assumption. A lack of deposition by the precursor alone, or a window's upper end, is therefore no sign that it's stable. In the other limit, if its carbon can also become graphite with no barrier, which may be too easy, the precursor alone still stops up to 650 °C in rev-vdW-DF2. Other residues, or fragments that don't reach bare C, can still shut the face, so that is no sign of stability either. Near or below the simulated amounts of B*, DFT's layers rebuild the face or react, so their saturation is unsure, and a real face may go on reacting.", "rev-vdW-DF2": 0.0, "r²SCAN+rVV10": 0.0, "optB88-vdW": 0.0, "RPBE": 0.0}, {"member": "RhCl3", "note": "With shared crowding, 50 K. The model keeps such atoms on top, for another dose to remove, so a real film may be less pure, or that solid. In rev-vdW-DF2, if it is as volatile as RhI3, RhCl3's dose is over 10,000 times its vapour pressure at 50 to 575 °C, so it would probably just condense there. The model doesn't let it, so any growth there may be false. Such swings need the model's uniform layer, and may not be real. Near or below the simulated amounts of B*, DFT's layers rebuild the face or react, so their saturation is unsure, and a real face may go on reacting.", "r²SCAN+rVV10": 200.0, "optB88-vdW": 250.0}, {"member": "RhF6", "note": "With shared crowding, 175 K. At 275 °C rev-vdW-DF2 favours solid RhF3 after RhF6, by 0.70 eV an atom; and B after B2H6, by 2.60 eV an atom. The model keeps such atoms on top, for another dose to remove, so a real film may be less pure, or that solid. That rate is an upper bound, and the pressure can be several powers of ten off, so any etching, onset or end of growth there is unsure. At 150 °C in optB88-vdW the cycles don't settle, but swing, and their mean is given. Such swings need the model's uniform layer, and may not be real. Near or below the simulated amounts of B* and F*, DFT's layers rebuild the face or react, so their saturation is unsure, and a real face may go on reacting.", "rev-vdW-DF2": 275.0, "r²SCAN+rVV10": 200.0, "RPBE": 250.0}, {"member": "[RhCl(CO)2]2", "note": "With shared crowding, 50 K. At 150 °C rev-vdW-DF2 favours solid B after B2H6, by 1.11 eV an atom. The model keeps such atoms on top, for another dose to remove, so a real film may be less pure, or that solid. The precursor's carbon has no sink in the model's main runs, so any that stays shuts the face, and limits the growth by assumption. A lack of deposition by the precursor alone, or a window's upper end, is therefore no sign that it's stable. In the other limit, if its carbon can also become graphite with no barrier, which may be too easy, the precursor alone first goes on depositing at 250 °C in rev-vdW-DF2. RhCl3 (which is assumed to be as volatile as RhI3) leaves as fast as its vapour pressure in the model allows at 475 to 650 °C in rev-vdW-DF2; 550 to 650 °C in r²SCAN+rVV10; 525 to 650 °C in optB88-vdW. That rate is an upper bound, and the pressure can be several powers of ten off, so any etching, onset or end of growth there is unsure. It may be saturated, since one layer of Si or B can reduce about 70. Near or below the simulated amounts of B*, DFT's layers rebuild the face or react, so their saturation is unsure, and a real face may go on reacting.", "rev-vdW-DF2": 25.0, "r²SCAN+rVV10": 25.0, "optB88-vdW": 50.0, "RPBE": 0.0}, {"member": "[RhCl(PF3)2]2", "note": "With shared crowding, 0 K. At 125 °C rev-vdW-DF2 favours solid RhB after B2H6, by 0.63 eV an atom. The model keeps such atoms on top, for another dose to remove, so a real film may be less pure, or that solid. RhCl3 (which is assumed to be as volatile as RhI3) leaves as fast as its vapour pressure in the model allows at 550 to 625 °C in r²SCAN+rVV10; 525 °C in optB88-vdW. That rate is an upper bound, and the pressure can be several powers of ten off, so any etching, onset or end of growth there is unsure. It may be saturated, since one layer of Si or B can reduce about 70. Near or below the simulated amounts of B*, DFT's layers rebuild the face or react, so their saturation is unsure, and a real face may go on reacting.", "r²SCAN+rVV10": 0.0, "RPBE": 0.0}]}]}